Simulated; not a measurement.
{"formula": "LiRaZr2F11", "space_group": "I4/m", "property": "Bader charges", "method": {"name": "r²SCAN, with Bader's analysis of the density", "program": "our DFT code", "known_error": "In our tests on over 100 crystals, our DFT code's and VASP's mean charges of an element differed by 0.01 e in the median, and by about 0.3 e at most, in perchlorates, where our DFT code's match a calculation with all the electrons."}, "notes": ["A Bader charge is not an oxidation state: in a salt it's usually smaller, and in an alloy it also counts how the atoms share the space.", "Our own script averages the atoms' charges, and gives any maximum of the density on a bond between two like atoms of a non-metal or metalloid to those atoms.", "The values leave out spin–orbit coupling.", "The remaining notes are on the crystal's structure and ground state.", "Nearly all the compounds of Ra from which the hull is built are copies of like elements' compounds, so a missing competing phase is likelier than usual.", "The gap of a halide in r²SCAN is typically 25 to 35% too narrow, by our tests."], "structure": {"cell": {"a": 8.251, "c": 11.426}, "sites": [["Li", "4d", 0, 0.5, 0.25], ["Ra", "4e", 0, 0, 0.1949], ["Zr", "8h", 0.2149, 0.3663, 0], ["F", "4c", 0, 0.5, 0], ["F", "8h", 0.1251, 0.8137, 0], ["F", "16i", 0.0748, 0.2049, 0.3969], ["F", "16i", 0.1126, 0.331, 0.1628]], "relaxed_in": "r²SCAN", "starting_structure": "a guess, made by putting other elements into another crystal's structure, with its cell estimated from like compounds, by learned potentials and a fit to DFT's volumes"}, "values": {"mean_charges_e": {"Li": 0.92, "Ra": 1.82, "Zr": 2.9, "F": -0.78}, "mean_basin_volumes_Å3": {"Li": 3.3, "Ra": 27.0, "Zr": 9.2, "F": 13.3}}, "ground_state": {"method": "r²SCAN", "program": "our DFT code", "energy_above_hull_meV_per_atom": 0, "magnetic_order": "none"}, "run_times": {"this_property": ["Our DFT code, r²SCAN single point with Bader charges (30 atoms, 5×5×5 k-mesh): 65 s on 16 vCPUs (Intel Xeon)."]}}